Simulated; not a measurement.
{"series": "Whole layers on bare TiN(111), ending in Ti", "what_changes": "the metal", "about": "These values are gathered from the members' own records, and the series may have further members that aren't given here. A pair of members is compared in the methods that have both. The methods disagree on it if two put it in opposite orders, each by more than any stated margin, and it's otherwise too close to tell if one is within that margin. Signs are counted likewise. A percentage is null where the mean size is within the margin. Agreement between methods doesn't show that they're right.", "quantities": [{"quantity": "layer 1's energy per atom over the bulk metal, in eV", "methods_and_checks": ["Slab DFT in our DFT code, on pseudomorphic layers in the face's smallest cell, whose stacking r²SCAN+rVV10 chose and each method relaxed (VASP's values are single points). A negative first layer wets. This method missed our own mark against measurements. In r²SCAN+rVV10 the first layer's sign gave the observed growth in 29 of 35 pairs, and wrongly said 'wets' in 1 and 'does not wet' in 5, while guessing that metals alone are wetted gets 29. Most of the latter misses are cobalt's. Real growth needn't be in equilibrium, and no nitride or carbide was among those pairs. On twelve of their own faces, metals' layers, which should be zero, were within 0.04 eV of it (about 1% of their cohesive energies). The smallest cell can hold a layer that isn't stable. "], "members": [{"member": "Ag", "note": "Its own record lists doubts.", "r²SCAN+rVV10": -0.5, "PBEsol": -0.59, "rev-vdW-DF2": -0.61, "RPBE": -0.62}, {"member": "Al", "note": "Its own record lists doubts.", "r²SCAN+rVV10": -0.93, "PBEsol": -0.9, "rev-vdW-DF2": -0.94, "RPBE": -0.86}, {"member": "Au", "note": "Its own record lists doubts.", "r²SCAN+rVV10": -0.94, "PBEsol": -1.0, "rev-vdW-DF2": -1.03, "RPBE": -1.02}, {"member": "Co", "note": "Its own record lists doubts.", "r²SCAN+rVV10": 0.16, "PBEsol": 0.32, "rev-vdW-DF2": 0.15, "RPBE": 0.07}, {"member": "Cu", "note": "Its own record lists doubts.", "r²SCAN+rVV10": -0.11, "PBEsol": -0.15, "rev-vdW-DF2": -0.28, "RPBE": -0.33}, {"member": "Fe", "note": "Its own record lists doubts.", "r²SCAN+rVV10": 0.39, "PBEsol": 0.61, "rev-vdW-DF2": 0.44, "RPBE": 0.3}, {"member": "Hf", "note": "Its own record lists doubts.", "r²SCAN+rVV10": -0.03, "PBEsol": -0.07, "rev-vdW-DF2": -0.09, "RPBE": 0.0}, {"member": "Ir", "note": "Its own record lists doubts.", "r²SCAN+rVV10": -0.77, "PBEsol": -0.64, "rev-vdW-DF2": -0.8, "RPBE": -0.89}, {"member": "Mg", "note": "Its own record lists doubts.", "r²SCAN+rVV10": -0.62, "PBEsol": -0.63, "rev-vdW-DF2": -0.63, "RPBE": -0.51}, {"member": "Mo", "note": "Its own record lists doubts.", "r²SCAN+rVV10": 0.7, "PBEsol": 0.73, "rev-vdW-DF2": 0.61, "RPBE": 0.53}, {"member": "Nb", "note": "Its own record lists doubts.", "r²SCAN+rVV10": 0.19, "PBEsol": 0.24, "rev-vdW-DF2": 0.17, "RPBE": 0.14}, {"member": "Ni", "note": "Its own record lists doubts.", "r²SCAN+rVV10": -0.07, "PBEsol": -0.12, "rev-vdW-DF2": -0.27, "RPBE": -0.33}, {"member": "Os", "note": "Its own record lists doubts.", "r²SCAN+rVV10": 0.19, "PBEsol": 0.34, "rev-vdW-DF2": 0.15, "RPBE": 0.07}, {"member": "Pd", "note": "Its own record lists doubts.", "r²SCAN+rVV10": -1.09, "PBEsol": -1.09, "rev-vdW-DF2": -1.16, "RPBE": -1.21}, {"member": "Pt", "note": "Its own record lists doubts.", "r²SCAN+rVV10": -1.34, "PBEsol": -1.27, "rev-vdW-DF2": -1.38, "RPBE": -1.43}, {"member": "Rh", "note": "Its own record lists doubts.", "r²SCAN+rVV10": -0.92, "PBEsol": -0.8, "rev-vdW-DF2": -0.92, "RPBE": -1.01}, {"member": "Ru", "note": "Its own record lists doubts.", "r²SCAN+rVV10": -0.18, "PBEsol": 0.0, "rev-vdW-DF2": -0.16, "RPBE": -0.26}, {"member": "Ta", "note": "Its own record lists doubts.", "r²SCAN+rVV10": 0.33, "PBEsol": 0.33, "rev-vdW-DF2": 0.24, "RPBE": 0.22}, {"member": "Ti", "note": "Its own record lists doubts.", "r²SCAN+rVV10": -0.18, "PBEsol": -0.03, "rev-vdW-DF2": -0.07, "RPBE": -0.09}, {"member": "V", "note": "Its own record lists doubts.", "r²SCAN+rVV10": 0.22, "PBEsol": 0.66, "rev-vdW-DF2": 0.55, "RPBE": 0.39}, {"member": "W", "note": "Its own record lists doubts.", "r²SCAN+rVV10": 0.96, "PBEsol": 0.92, "rev-vdW-DF2": 0.78, "RPBE": 0.71}, {"member": "Zn", "note": "Its own record lists doubts.", "r²SCAN+rVV10": -0.68, "PBEsol": -0.7, "rev-vdW-DF2": -0.78, "RPBE": -0.74}, {"member": "Zr", "note": "Its own record lists doubts.", "r²SCAN+rVV10": -0.17, "PBEsol": -0.19, "rev-vdW-DF2": -0.19, "RPBE": -0.11}], "agreement": {"margin": 0.04, "PBEsol against r²SCAN+rVV10": {"on_each_member's_sign": {"agree": 20, "disagree": 0, "too_close_to_tell": 3}, "on_each_pair's_order": {"agree": 226, "disagree": 8, "too_close_to_tell": 19}, "mean_difference": 0.0591, "mean_absolute_difference_as_percent_of_the_mean_size": 18.0, "mean_absolute_difference_in_changes_between_members_as_percent_of_their_mean_size": 18.7}, "rev-vdW-DF2 against r²SCAN+rVV10": {"on_each_member's_sign": {"agree": 22, "disagree": 0, "too_close_to_tell": 1}, "on_each_pair's_order": {"agree": 229, "disagree": 8, "too_close_to_tell": 16}, "mean_difference": -0.0361, "mean_absolute_difference_as_percent_of_the_mean_size": 15.9, "mean_absolute_difference_in_changes_between_members_as_percent_of_their_mean_size": 15.8}, "RPBE against r²SCAN+rVV10": {"on_each_member's_sign": {"agree": 22, "disagree": 0, "too_close_to_tell": 1}, "on_each_pair's_order": {"agree": 230, "disagree": 9, "too_close_to_tell": 14}, "mean_difference": -0.0691, "mean_absolute_difference_as_percent_of_the_mean_size": 22.7, "mean_absolute_difference_in_changes_between_members_as_percent_of_their_mean_size": 18.0}}}, {"quantity": "layer 2's energy per atom over the bulk metal, in eV", "methods_and_checks": ["Slab DFT in our DFT code, on pseudomorphic layers in the face's smallest cell, whose stacking r²SCAN+rVV10 chose and each method relaxed (VASP's values are single points). A negative first layer wets. This method missed our own mark against measurements. In r²SCAN+rVV10 the first layer's sign gave the observed growth in 29 of 35 pairs, and wrongly said 'wets' in 1 and 'does not wet' in 5, while guessing that metals alone are wetted gets 29. Most of the latter misses are cobalt's. Real growth needn't be in equilibrium, and no nitride or carbide was among those pairs. On twelve of their own faces, metals' layers, which should be zero, were within 0.04 eV of it (about 1% of their cohesive energies). The smallest cell can hold a layer that isn't stable. "], "members": [{"member": "Ag", "note": "Its own record lists doubts.", "r²SCAN+rVV10": -0.04, "PBEsol": -0.01, "rev-vdW-DF2": -0.03, "RPBE": -0.05}, {"member": "Al", "note": "Its own record lists doubts.", "r²SCAN+rVV10": -0.04, "PBEsol": -0.06, "rev-vdW-DF2": -0.08, "RPBE": -0.08}, {"member": "Au", "note": "Its own record lists doubts.", "r²SCAN+rVV10": -0.1, "PBEsol": -0.06, "rev-vdW-DF2": -0.09, "RPBE": -0.12}, {"member": "Co", "note": "Its own record lists doubts.", "r²SCAN+rVV10": 0.51, "PBEsol": 0.7, "rev-vdW-DF2": 0.65, "RPBE": 0.52}, {"member": "Cu", "note": "Its own record lists doubts.", "r²SCAN+rVV10": 0.35, "PBEsol": 0.36, "rev-vdW-DF2": 0.29, "RPBE": 0.22}, {"member": "Fe", "note": "Its own record lists doubts.", "r²SCAN+rVV10": 0.24, "PBEsol": 0.31, "rev-vdW-DF2": 0.25, "RPBE": 0.16}, {"member": "Hf", "note": "Its own record lists doubts.", "r²SCAN+rVV10": 0.16, "PBEsol": 0.09, "rev-vdW-DF2": 0.13, "RPBE": 0.22}, {"member": "Ir", "note": "Its own record lists doubts.", "r²SCAN+rVV10": 1.18, "PBEsol": 1.16, "rev-vdW-DF2": 1.07, "RPBE": 0.97}, {"member": "Mg", "note": "Its own record lists doubts.", "r²SCAN+rVV10": -0.05, "PBEsol": -0.05, "rev-vdW-DF2": -0.05, "RPBE": -0.02}, {"member": "Mo", "note": "Its own record lists doubts.", "r²SCAN+rVV10": -0.03, "PBEsol": -0.06, "rev-vdW-DF2": -0.02, "RPBE": -0.02}, {"member": "Nb", "note": "Its own record lists doubts.", "r²SCAN+rVV10": 0.05, "PBEsol": 0.02, "rev-vdW-DF2": 0.04, "RPBE": 0.05}, {"member": "Ni", "note": "Its own record lists doubts.", "r²SCAN+rVV10": 0.75, "PBEsol": 0.91, "rev-vdW-DF2": 0.81, "RPBE": 0.71}, {"member": "Os", "note": "Its own record lists doubts.", "r²SCAN+rVV10": 1.04, "PBEsol": 0.91, "rev-vdW-DF2": 0.84, "RPBE": 0.74}, {"member": "Pd", "note": "Its own record lists doubts.", "r²SCAN+rVV10": 0.36, "PBEsol": 0.38, "rev-vdW-DF2": 0.31, "RPBE": 0.22}, {"member": "Pt", "note": "Its own record lists doubts.", "r²SCAN+rVV10": 0.52, "PBEsol": 0.54, "rev-vdW-DF2": 0.45, "RPBE": 0.36}, {"member": "Rh", "note": "Its own record lists doubts.", "r²SCAN+rVV10": 0.83, "PBEsol": 0.97, "rev-vdW-DF2": 0.87, "RPBE": 0.73}, {"member": "Ru", "note": "Its own record lists doubts.", "r²SCAN+rVV10": 0.97, "PBEsol": 0.88, "rev-vdW-DF2": 0.81, "RPBE": 0.7}, {"member": "Ta", "note": "Its own record lists doubts.", "r²SCAN+rVV10": 0.02, "PBEsol": 0.02, "rev-vdW-DF2": 0.02, "RPBE": 0.01}, {"member": "Ti", "note": "Its own record lists doubts.", "r²SCAN+rVV10": 0.03, "PBEsol": -0.05, "rev-vdW-DF2": -0.04, "RPBE": -0.02}, {"member": "V", "note": "Its own record lists doubts.", "r²SCAN+rVV10": 0.15, "PBEsol": -0.15, "rev-vdW-DF2": -0.13, "RPBE": 0.01}, {"member": "W", "note": "Its own record lists doubts.", "r²SCAN+rVV10": 0.12, "PBEsol": 0.09, "rev-vdW-DF2": 0.12, "RPBE": 0.12}, {"member": "Zn", "note": "Its own record lists doubts.", "r²SCAN+rVV10": 0.02, "PBEsol": 0.02, "rev-vdW-DF2": -0.03, "RPBE": -0.06}, {"member": "Zr", "note": "Its own record lists doubts.", "r²SCAN+rVV10": 0.19, "PBEsol": 0.1, "rev-vdW-DF2": 0.12, "RPBE": 0.19}], "agreement": {"margin": 0.04, "PBEsol against r²SCAN+rVV10": {"on_each_member's_sign": {"agree": 15, "disagree": 1, "too_close_to_tell": 7}, "on_each_pair's_order": {"agree": 208, "disagree": 11, "too_close_to_tell": 34}, "mean_difference": -0.00913, "mean_absolute_difference_as_percent_of_the_mean_size": 20.3, "mean_absolute_difference_in_changes_between_members_as_percent_of_their_mean_size": 25.2}, "rev-vdW-DF2 against r²SCAN+rVV10": {"on_each_member's_sign": {"agree": 15, "disagree": 1, "too_close_to_tell": 7}, "on_each_pair's_order": {"agree": 208, "disagree": 9, "too_close_to_tell": 36}, "mean_difference": -0.04, "mean_absolute_difference_as_percent_of_the_mean_size": 19.1, "mean_absolute_difference_in_changes_between_members_as_percent_of_their_mean_size": 21.9}, "RPBE against r²SCAN+rVV10": {"on_each_member's_sign": {"agree": 15, "disagree": 0, "too_close_to_tell": 8}, "on_each_pair's_order": {"agree": 206, "disagree": 1, "too_close_to_tell": 46}, "mean_difference": -0.0726, "mean_absolute_difference_as_percent_of_the_mean_size": 24.4, "mean_absolute_difference_in_changes_between_members_as_percent_of_their_mean_size": 24.7}}}]}